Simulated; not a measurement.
{"property": "local vibrational modes of a defect", "host": "α-Al₂O₃", "formula": "Al2O3", "defect": "C on a site of O paired with Hf on a site of Al", "symbol": "C_O–Hf_Al", "charge": "0", "space_group_of_the_host": "R-3c", "series": ["Local modes of C on a site of O paired with another defect, in α-Al₂O₃", "Local modes of C_O–Hf_Al in α-Al₂O₃, by charge", "Local modes of C_O–Hf_Al(0) across hosts"], "method": "Every value is calculated by DFT, and not measured, in the plane-wave PAW program VASP 6.6.1, and is in the meta-GGA r²SCAN unless it's under another method's name. The cell has 80 sites, on the lattice of r²SCAN in our DFT code, with one mean-value k-point, a cutoff of 500 eV and the PAW files Al, C_GW_new, Hf_sv_GW and O_GW_new. Each run began with a rough one in PBEsol. The form and spin that it starts from were the lowest at this charge in HSE06, in a search of many sites, shapes and spins in our DFT code, on an earlier build, in which this charge is stable for some Fermi levels. That leaves out states whose carrier spreads into the host's bands. Such a search misses a lower form in about 4% of cases. r²SCAN relaxed that start, and moved the light atom (C#1) by ±0.02 Å along three axes. The other force constants began as the perfect supercell's in r²SCAN, with guessed springs for new bonds. Those that a local mode needs were then calculated, by further moves along it, until at least 95% of it lay along calculated moves. That analysis is by our own code. To compare methods, the screened hybrid HSE06 and the GGAs PBEsol and RPBE were each set to relax the defect in that cell, and to move it there along the highest of those modes, up to three (only the highest of a degenerate set), allowing for a small change in their shape. All keep that one lattice. Each method's own would change its values. There is no dispersion term, spin–orbit coupling, temperature or zero-point expansion of the lattice.", "lab_check": "For modes of heavier atoms, r²SCAN passed a check against 45 measured lines in semiconductors, with none in an oxide. It found no mode for one. Its harmonic values of the rest were 2.0% off on average and 9% at worst, and its changes between defects in one host were 8% off, with the right sign in 269 of the 270 that were over 3%. HSE06 was about 2% off, and PBEsol and RPBE 3 to 4% too low. Over both H and heavier atoms, 45 isotope shifts were 4.6% off. Most of the measured lines were read in abstracts, reviews and tables, and no mode in a gap of the host's bands was among them.", "known_error": "In 95 defects in oxides, nitrides and other crystals with wide gaps, a cell of about twice this size changed local modes by 0.5% on average and 2.6% at most, but for one that relaxed otherwise. A 2×2×2 k-mesh changed those of about 120 defects by 0.2% on average and 3% at most. Harder PAW files at 950 eV changed 115 defects' modes by 0.5% on average and 7% at most. Moving every atom changed three defects' by at most 0.2%. A mode near a band's edge can count as local in one cell and not in another, and one can be missed if it's weakly localised, above all in a gap, or if it lies mostly on a displaced neighbour. Under 1,000 cm⁻¹ HSE06's values, which come from its forces, are now and then rough. ", "definitions": "A local mode here lies outside the perfect crystal's phonon bands (over 1% above their top, or in a gap and 2.5% clear of them), and has at least 30% of its kinetic energy on the light atoms and their neighbours. The defect's other atoms may have modes of their own, which are given apart, and only where they were calculated and lie over 2% above the bands. The point group is that of the atoms within about 3 Å of the defect, to 0.05 Å. Modes that it makes degenerate are given as one, at their mean, since the cell's shape and its k-points can split them, and can lower the point group too. Wavenumbers are harmonic unless they're called anharmonic, and are for each element's commonest isotope. Whether a mode shows in infrared absorption or Raman scattering isn't calculated. A light atom's force constants and own wavenumbers are with every other atom held, along its three principal axes, and aren't lines of a spectrum. Its quartiles are those of the wavenumbers among which its kinetic energy along that axis is shared once all atoms move. Inside the host's bands these are rough, since they rest mostly on the perfect crystal's force constants, and are no sharp lines. A small v is a vacancy.", "structure_in_r²SCAN": {"shape": "One Hf lies on a 6-fold site of Al, with 5 O at 1.99 to 2.15 Å and 1 C at 2.05 Å. One C lies on a 4-fold site of O, with 3 Al at 1.91 to 2.00 Å and 1 Hf at 2.05 Å. Those two atoms are 2.05 Å apart.", "point_group": "C1", "atoms_Å": {"C#1": "0.000 0.000 0.000", "Al#2": "1.752 0.019 -0.751", "Al#3": "-0.716 1.510 0.959", "Al#4": "-0.633 -1.394 -1.290", "Hf#5": "-0.696 -1.278 1.439"}, "largest_force_left_eV/Å": 0.007}, "electrons_in_r²SCAN": {"net_spin_μB": 1, "moments_in_the_atoms'_spheres_μB": {"C#1": 0.44, "Hf#5": 0.17}, "least_gap_within_one_spin_at_the_k_point_eV": 2.22, "energies_of_other_net_spins_above_it_unrelaxed_eV": {"3 μB": 4.85}}, "top_of_the_host's_phonon_bands_in_r²SCAN": "877 cm⁻¹, from the force constants of a perfect cell of 190 sites. Those lack the long-range field of the longest longitudinal optical waves, which may lie higher, or in a gap. Without that field a gap among the optical bands can also close, and a mode in it then isn't listed.", "local_modes": [{"r²SCAN_wavenumber_cm⁻¹": 951, "degeneracy": 1, "lies": "8% above the host's phonon bands", "shares_of_its_kinetic_energy": {"C#1": 0.76, "Al#2": 0.07, "Al#3": 0.02}, "moves_for_a_longest_of_1": {"C#1": "-0.67 0.02 0.75", "Al#2": "0.18 0.00 -0.09", "Al#3": "0.05 -0.07 -0.08"}, "changes_of_bonds_with_those_moves": {"C#1–Al#2": 1.11, "C#1–Al#3": -0.74, "C#1–Al#4": 0.32, "C#1–Hf#5": -0.76}, "direction_of_C#1's_move": "42° from the c axis", "isotopes_in_r²SCAN": [{"change": "¹³C in place of ¹²C at C#1", "wavenumber_cm⁻¹": 924, "shift_cm⁻¹": -27.7}], "by_method_cm⁻¹": {"r²SCAN": 951, "HSE06": 949, "PBEsol": 934, "RPBE": 948}, "methods'_range_as_%_of_their_mean": 1.8}], "light_atoms_in_r²SCAN": [{"atom": "C#1", "neighbours_Å": {"Al#2": 1.906, "Al#3": 1.927, "Al#4": 2.002, "Hf#5": 2.047}, "principal_axes": [{"axis": "0.65 0.04 -0.76", "force_constant_eV/Å²": 34.2, "own_wavenumber_cm⁻¹": 880, "quartiles_cm⁻¹": [950, 950, 950]}, {"axis": "-0.10 -0.99 -0.13", "force_constant_eV/Å²": 26.4, "own_wavenumber_cm⁻¹": 773, "quartiles_cm⁻¹": [740, 800, 880]}, {"axis": "0.75 -0.16 0.64", "force_constant_eV/Å²": 14.8, "own_wavenumber_cm⁻¹": 580, "quartiles_cm⁻¹": [460, 600, 670]}]}], "bonds_by_method_Å": {"mean from C#1 to Al#2 and Al#3": {"r²SCAN": 1.917, "HSE06": 1.916, "PBEsol": 1.915, "RPBE": 1.909}}, "host_crystal": {"primitive_cell_Å": ["-4.7596 0.0000 0.0000", "2.3798 -4.1219 0.0000", "-2.3798 1.3740 4.3321"], "supercell_matrices": {"80 sites": [[-2, -2, 0], [-2, 0, 0], [0, 0, -2]]}}, "run_times": ["r²SCAN relaxation, force constants and local modes, in VASP, in the small cell (80 atoms): 3,485 s on 16 vCPUs (Intel Xeon).", "HSE06 relaxation and displacements, in VASP, in the small cell (80 atoms): 1,083 s on 32 vCPUs (AMD EPYC).", "PBEsol relaxation and displacements, in VASP, in the small cell (80 atoms): 361 s on 16 vCPUs (Intel Xeon).", "RPBE relaxation and displacements, in VASP, in the small cell (80 atoms): 493 s on 16 vCPUs (AMD EPYC).", "r²SCAN single point at another spin, in VASP, in the small cell (80 atoms): 140 s on 16 vCPUs (Intel Xeon)."]}